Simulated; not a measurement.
{"film": "amorphous In–Zn oxide (In:Zn = 2:1)", "defect": "an oxygen vacancy", "series": "Oxygen vacancies in amorphous In–Zn oxide (In:Zn = 2:1), from site to site", "method": "Plane-wave PAW DFT in our DFT code, at the one k-point (¼, ¼, ¼) and at the film's own fixed lattice. r²SCAN found the structures, with the middle of a smooth cutoff at 330 eV in the searches and then at 540 eV. HSE06, DD-PBE0 and HISS are single points at those structures, at 510 eV. DD-PBE0 has 1/ε∞ = 0.246 of exact exchange, by the film's calculated ε∞, and HISS is a double range-separated hybrid. An even number of electrons was relaxed without spin, and then tested for a lower magnetic state in r²SCAN, but in the hybrids only at saddles with a narrow gap. \"HSE06, relaxed\" is no single point, but has each structure converged again in HSE06. At each charge DFT relaxed starting structures about the site, and for a full shell that stayed there a learned potential proposed more. The lowest form at the site was taken, which needn't be the lowest in the cell. Where hops were searched, it then settled, step by step, into any lower minimum that it reaches with its electrons kept, either over less than 0.2 eV or, if that minimum is no hop away, by a way no higher than its lowest hop. Values are for the settled form unless they say otherwise. A vacancy lies at that O site of the perfect film which is left over when all O are matched to those by the least movement, so it can move while trapped electrons stay on some of the same metals. An ionised one often settles at another site, and its main level then includes that move. Annealing, which wasn't done, would let an ionised one find lower sites and the glass close up further about it, and so raise its levels. A hop moves an O or H by over 1.5 Å to another site, or changes what an H is bonded to. It keeps any trapped electrons at every minimum and saddle on its way, and in r²SCAN has a barrier back of at least 0.15 eV. Its barrier is r²SCAN's highest saddle over the start, with no zero-point energy or correction for images. Where it has several, those within 0.1 eV of that one were tested too, and some lower ones, as where its prefactor is large. Its rate adds the waiting time over any of them that lengthens the wait by a quarter or more in some method. An untested one may still be the slowest. A rate is along that one way, and counts no time in any minimum but the start. A hop's end may fall further. A single hop may be undone, so these aren't the activation energies of diffusion. Climbing-image nudged elastic bands (NEBs) ran towards the likeliest neighbouring minima. A saddle was sought at each hump, and any that converged was relaxed down both sides, until saddles, or NEBs with no hump, joined the two ends, or a few rounds had run. The lowest hops found are given, with each sort of end in turn. Rates are from harmonic transition-state theory with quantum modes and no thermal expansion, times Skodje and Truhlar's tunnelling factor for a parabolic barrier. A prefactor is one saddle's rate divided by exp(−barrier/kT), so it includes the zero-point energy, which the barrier leaves out. Every method's rate has r²SCAN's prefactor, in which any other mode within 15 cm⁻¹ of zero counts as 15. The modes are the whole cell's, at the lower cutoff. Structures and charges are r²SCAN's. In, Ga and Zn count as bonded to O within 2.65, 2.35 and 2.5 Å, and to H within 2.45, 2.2 and 2.25. A bond to O is broken or made if it passes that by 0.15 Å on both sides. Coordinates are in Å from the O, the vacant site, the H or the middle of two H.", "film's_making": "The film is modelled by 8 cubic, periodic and stoichiometric cells of 168 atoms, with no surface and no hydrogen of their own. A learned potential cooled each from a melt, at 30 K/ps from 1,900 to 700 K, at no pressure. Most compositions were cooled more slowly, but those like this one then tend to crystallise. r²SCAN relaxed the cells to zero pressure, though a cube keeps a shear stress of about 1 GPa, and aged them: it put a vacancy (neutral, and +2) or a proton at each O, or a hydride beside each metal atom, relaxed, undid that and relaxed again, and kept any form that was over 0.04 eV lower with no O–O or metal–metal bond. A wider search can still find lower ones. A sputtered or ALD film isn't made so, and its structure may differ.", "known_errors": "At 34 sites r²SCAN's search was repeated with twice the effort and another seed. Of their 50 lowest barriers, 37 stayed within 0.05 eV. The rest moved by a median of 24%, and three several-fold, mostly as the defect began in another form. At the full cutoff and with opposite finite differences, 12 hops' r²SCAN prefactors moved by 0.08 of a decade (root mean square; 20%), but the harmonic approximation itself wasn't tested. Converged again in cells eight times as large, in r²SCAN at the lower cutoff, 61 barriers moved by 0.10 eV (root mean square; 12% of their mean), and most where the defect rearranges the film widely. Nine more had saddles whose filled level lay over r²SCAN's conduction edge or within 0.3 eV of it, and at least four of those ionised. Even with their electrons kept at the defect, the nine fell by 25% on average (17% in HSE06 at those structures), and two by over 75%. At the same structures, 31 r²SCAN barriers differed in VASP by 0.05 eV (root mean square; 6%). Against the RPA at the same structures, 36 barriers of defects with H were on average 12% lower in r²SCAN, and 7 to 8% in HSE06 and DD-PBE0, while HISS's scattered by 12%. For 24 of bare vacancies, the root mean square difference was 5% in HSE06 and DD-PBE0, 10% in r²SCAN and 14% in HISS. ", "lab_check": "We found no measured barrier or rate that is known to be this defect's, so these values are unchecked. Models of films' anneals and transistors' drift that were built on like calculations have missed their tests against measurements.", "cell": {"atoms": "In48 Zn24 O96", "side_Å": 13.01, "film's_density_g/cm³": 6.48}, "site": "cell 7, site 147 (In3Zn), an O that was chosen at random, apart from its cell's others", "charges": [{"charge": "+2", "start": {"vacant_O_site_in_the_perfect_film": {"its_metals_(and_how_many_O_each_has)": "In at 2.11 Å (5 O), In at 2.14 Å (5 O), In at 2.16 Å (6 O), Zn at 2.39 Å (5 O)", "Bader_charge_e": -1.3, "electron's_potential_energy_over_the_mean_at_O_eV": 0.65}}, "search": "10 relaxations at neighbouring places, 17 NEBs and 18 saddles", "hops": [{"hop": "the vacancy moves", "saddles_on_the_way": 2, "at_the_highest": "a rearrangement on the way", "film's_change": {"furthest_move": "O by 1.80 Å", "move_over_0.5_Å": "11 O, 3 Zn and 3 In", "bonds_broken": "8 In–O and 5 Zn–O", "bonds_made": "8 In–O and 5 Zn–O"}, "saddle": {"its_unstable_mode_moves_most": "O", "moving_O's_metals": "Zn at 1.95 Å (4 O), In at 2.12 Å (5 O), Zn at 2.20 Å (5 O)", "atoms_within_3.5_Å_of_the_moving_O_xyz": "O 0.00 0.00 0.00; Zn -0.06 -1.44 1.32; In -1.28 1.62 0.47; Zn 2.09 0.32 -0.59; Zn -2.05 -0.71 -1.26; O 1.69 -1.13 -2.18; O -2.77 1.04 -0.88; O -0.75 1.76 2.49; O 1.23 -0.68 2.84; O 0.31 -3.18 0.42; O -1.13 0.58 -3.00; O -1.32 -2.34 -1.99; O 2.04 1.98 -1.79", "imaginary_wavenumber_cm⁻¹": 74}, "end": {"metals_about_the_emptied_site": "In3"}, "end_over_the_start_eV": {"r²SCAN": 0.33, "HSE06": 0.25, "DD-PBE0": 0.26, "HISS": 0.25, "HSE06, relaxed": 0.24}, "barrier_eV": {"r²SCAN": 0.64, "HSE06": 0.64, "DD-PBE0": 0.64, "HISS": 0.77, "HSE06, relaxed": 0.62}, "barrier's_range_across_methods": {"eV": 0.15, "percent_of_their_mean": 22}, "zero-point_change_eV": -0.01, "rates": {"100 °C": {"prefactor_THz": 3.5, "log10_of_the_rate_per_second": {"r²SCAN": 4.0, "HSE06": 3.8, "DD-PBE0": 3.9, "HISS": 2.2, "HSE06, relaxed": 4.2}, "range_in_decades": 2.0}, "250 °C": {"prefactor_THz": 3.5, "log10_of_the_rate_per_second": {"r²SCAN": 6.4, "HSE06": 6.3, "DD-PBE0": 6.3, "HISS": 5.2, "HSE06, relaxed": 6.6}, "range_in_decades": 1.4}, "400 °C": {"prefactor_THz": 3.5, "log10_of_the_rate_per_second": {"r²SCAN": 7.8, "HSE06": 7.7, "DD-PBE0": 7.7, "HISS": 6.8, "HSE06, relaxed": 7.9}, "range_in_decades": 1.1}}}, {"hop": "the vacancy moves", "saddles_on_the_way": 2, "film's_change": {"furthest_move": "O by 2.05 Å", "move_over_0.5_Å": "12 O, 4 Zn and 5 In", "bonds_broken": "9 In–O and 6 Zn–O", "bonds_made": "6 In–O and 5 Zn–O"}, "saddle": {"its_unstable_mode_moves_most": "O", "moving_O's_metals": "In at 2.13 Å (5 O), In at 2.17 Å (6 O), In at 2.25 Å (5 O), In at 2.64 Å (6 O)", "atoms_within_3.5_Å_of_the_moving_O_xyz": "O 0.00 0.00 0.00; In -1.02 1.76 0.64; In -0.26 -1.69 1.34; In 1.01 -1.03 -1.73; In 2.18 1.00 1.09; O 0.17 -2.63 -0.52; O 0.99 2.60 0.30; O 1.99 0.83 -1.89; O 1.78 -1.17 1.97; In -2.03 0.24 -2.08; O -2.90 1.04 -0.29; O -2.30 -1.36 1.57; O -0.31 -0.32 -3.23; O 1.13 1.28 2.88; O -1.84 1.39 2.52", "imaginary_wavenumber_cm⁻¹": 100}, "end": {"metals_about_the_emptied_site": "In4"}, "end_over_the_start_eV": {"r²SCAN": 0.43, "HSE06": 0.47, "DD-PBE0": 0.47, "HISS": 0.57, "HSE06, relaxed": 0.44}, "barrier_eV": {"r²SCAN": 0.89, "HSE06": 1.0, "DD-PBE0": 0.99, "HISS": 1.25, "HSE06, relaxed": 0.96}, "barrier's_range_across_methods": {"eV": 0.36, "percent_of_their_mean": 36}, "zero-point_change_eV": -0.05, "rates": {"100 °C": {"prefactor_THz": 340.0, "log10_of_the_rate_per_second": {"r²SCAN": 2.5, "HSE06": 1.1, "DD-PBE0": 1.1, "HISS": -2.4, "HSE06, relaxed": 1.5}, "range_in_decades": 4.9}, "250 °C": {"prefactor_THz": 300.0, "log10_of_the_rate_per_second": {"r²SCAN": 5.9, "HSE06": 4.9, "DD-PBE0": 4.9, "HISS": 2.4, "HSE06, relaxed": 5.2}, "range_in_decades": 3.5}, "400 °C": {"prefactor_THz": 290.0, "log10_of_the_rate_per_second": {"r²SCAN": 7.8, "HSE06": 7.0, "DD-PBE0": 7.0, "HISS": 5.1, "HSE06, relaxed": 7.3}, "range_in_decades": 2.7}}}, {"hop": "the vacancy moves", "saddles_on_the_way": 3, "at_the_highest": "a rearrangement on the way", "film's_change": {"furthest_move": "O by 2.66 Å", "move_over_0.5_Å": "4 O and 1 Zn", "bonds_broken": "3 In–O and 3 Zn–O", "bonds_made": "4 In–O and 2 Zn–O"}, "saddle": {"its_unstable_mode_moves_most": "In", "moving_O's_metals": "In at 2.08 Å (5 O), In at 2.23 Å (6 O), In at 2.39 Å (5 O), Zn at 2.43 Å (5 O)", "atoms_within_3.5_Å_of_the_moving_O_xyz": "O 0.00 0.00 0.00; In -1.65 0.24 1.23; In 0.45 -0.86 -2.01; In 0.84 -1.96 1.08; Zn 1.42 0.98 1.70; In -0.51 1.97 -1.92; O -1.15 -1.89 1.75; O 2.62 1.02 0.28; O -0.37 1.14 2.61; O 1.16 -2.48 -0.87; O 1.34 1.11 -2.29; O -1.31 0.13 -2.57; O -3.15 -0.56 0.02; O 1.58 -0.82 2.67", "imaginary_wavenumber_cm⁻¹": 85}, "end": {"metals_about_the_emptied_site": "In3Zn"}, "end_over_the_start_eV": {"r²SCAN": 0.66, "HSE06": 0.65, "DD-PBE0": 0.65, "HISS": 0.62, "HSE06, relaxed": 0.64}, "barrier_eV": {"r²SCAN": 0.93, "HSE06": 0.94, "DD-PBE0": 0.94, "HISS": 0.96, "HSE06, relaxed": 0.93}, "barrier's_range_across_methods": {"eV": 0.03, "percent_of_their_mean": 3}, "zero-point_change_eV": 0.0, "other_saddles_that_slow_it": [{"over_r²SCAN's_highest_eV": {"r²SCAN": -0.07, "HSE06": -0.16, "DD-PBE0": -0.15, "HISS": -0.25}, "imaginary_wavenumber_cm⁻¹": 82, "zero-point_change_eV": 0.02, "prefactor_THz": {"100 °C": 1.9, "250 °C": 2.2, "400 °C": 2.3}}], "rates": {"100 °C": {"prefactor_THz": 5.8, "log10_of_the_rate_per_second": {"r²SCAN": 0.1, "HSE06": 0.0, "DD-PBE0": 0.0, "HISS": -0.2, "HSE06, relaxed": 0.2}, "range_in_decades": 0.3}, "250 °C": {"prefactor_THz": 6.1, "log10_of_the_rate_per_second": {"r²SCAN": 3.7, "HSE06": 3.7, "DD-PBE0": 3.7, "HISS": 3.6, "HSE06, relaxed": 3.8}, "range_in_decades": 0.2}, "400 °C": {"prefactor_THz": 6.3, "log10_of_the_rate_per_second": {"r²SCAN": 5.6, "HSE06": 5.7, "DD-PBE0": 5.7, "HISS": 5.6, "HSE06, relaxed": 5.8}, "range_in_decades": 0.1}}, "notes": ["Its rates count the other saddle given too, while the barrier and the prefactor beside them are those of r²SCAN's highest alone. A height over it is from single points at both saddles, as the search left them, with spin tested only at a narrow gap. Relaxed HSE06 takes HSE06's."]}]}, {"charge": "0", "start": {"vacant_O_site_in_the_perfect_film": {"its_metals_(and_how_many_O_each_has)": "In at 2.11 Å (5 O), In at 2.14 Å (5 O), In at 2.16 Å (6 O), Zn at 2.39 Å (5 O)", "Bader_charge_e": -1.3, "electron's_potential_energy_over_the_mean_at_O_eV": 0.65}, "trapped_electrons": {"of_the_highest_filled_level": "In with 3 O has 24% (and gains 0.81 e)"}}, "search": "11 relaxations at neighbouring places, 7 NEBs and 9 saddles", "ionising": "It can give electrons to the conduction band. In r²SCAN the lowest such way found has its top 0.06 eV over the start. That is only an upper bound, and has no rate, since the band lies well over its true edge at this k-point.", "hops": "None with a converged saddle and its electrons trapped all the way was found within about 3.5 eV, which doesn't show that there is none."}], "note_on_the_runs": "A run of rough relaxations has up to four, with the time of all and the steps of the longest.", "run_times": ["rough r²SCAN relaxations of a search, in our DFT code, 6 runs (167 atoms): 325 to 643 s each on 4 vCPUs (AMD EPYC, Intel Xeon).", "rough r²SCAN bands, with their saddles and descents, in our DFT code, 24 runs (167 atoms): 110 to 2,661 s each on 8 vCPUs (AMD EPYC, AMD EPYC 9755, Intel Xeon).", "r²SCAN saddle search and single point, in our DFT code, 4 runs (167 atoms): 185 to 451 s each on 8 vCPUs (AMD EPYC, AMD EPYC 9755).", "single points in HSE06, DD-PBE0, HISS, with the search for lower states, in our DFT code, 6 runs (167 atoms): 40 to 53 s each on one H200.", "HSE06 saddle search and single point, in our DFT code, 3 runs (167 atoms): 29 to 34 s each on one H200.", "r²SCAN relaxation and single point, in our DFT code, 3 runs (167 atoms): 144 to 205 s each on 8 vCPUs (AMD EPYC).", "HSE06 relaxation and single point, in our DFT code, 3 runs (167 atoms): 22 to 26 s each on one H200.", "the whole cell's rough r²SCAN force constants, by finite differences, in our DFT code, 4 runs (167 atoms): 155 to 188 s each on one H200.", "the whole cell's rough r²SCAN force constants, by finite differences, in our DFT code (167 atoms): 185 s on one H100.", "single points in r²SCAN, HSE06, DD-PBE0, HISS, with the search for lower states, in our DFT code, 2 runs (167 atoms): 40 to 54 s each on one H100."]}